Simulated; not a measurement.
{"formula": "Lu3Be2Si4", "space_group": "C2/m", "property": "Bader charges", "method": {"name": "r²SCAN, with Bader's analysis of the density", "program": "our DFT code", "known_error": "In our tests on over 100 crystals, our DFT code's and VASP's mean charges of an element differed by 0.01 e in the median, and by about 0.3 e at most, in perchlorates, where our DFT code's match a calculation with all the electrons."}, "notes": ["Sites are numbered by element in the order of the structure's list, and are given only where an element's atoms differ by 0.05 e or more.", "A Bader charge is not an oxidation state: in a salt it's usually smaller, and in an alloy it also counts how the atoms share the space.", "Our own script averages the atoms' charges, and gives any maximum of the density on a bond between two like atoms of a non-metal or metalloid to those atoms.", "Electrons between the atoms, as in an electride, count as an atom's unless the density has a maximum there."], "structure": {"cell": {"a": 10.225, "b": 3.844, "c": 7.678, "beta": 100.17}, "sites": [["Lu", "2a", 0, 0, 0], ["Lu", "4i", 0.3347, 0, 0.3337], ["Be", "4i", 0.3913, 0, 0.7192], ["Si", "4i", 0.0609, 0, 0.3841], ["Si", "4i", 0.2846, 0, 0.9366]], "relaxed_in": "r²SCAN", "starting_structure": "a guess, made by putting other elements into another crystal's structure, and relaxing or resizing it with learned potentials"}, "values": {"mean_charges_e": {"Lu": 1.56, "Be": 1.24, "Si": -1.79}, "charges_of_unlike_sites_e": {"Si1": -2.13, "Si2": -1.45}, "mean_basin_volumes_Å3": {"Lu": 14.7, "Be": 4.1, "Si": 24.1}}, "ground_state": {"method": "r²SCAN", "program": "our DFT code", "energy_above_hull_meV_per_atom": 0, "magnetic_order": "none"}, "run_times": {"this_property": ["Our DFT code, r²SCAN single point with Bader charges (9 atoms, 675 k-points): 19 s on 16 vCPUs (Intel Xeon)."]}}